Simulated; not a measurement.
{"reaction": "Ir(CH2CHCH2)(CO)3 + N2H4 → Ir(CH2CHCH2)(NH2)2(CO)3", "what": "Oxidative addition in the gas: the metal inserts into the N–NH2 bond of N2H4.", "abbreviations": {"CH2CHCH2": "allyl"}, "about": "One reaction of two uncharged molecules in the gas. The first is a precursor for atomic layer or chemical vapour deposition, a fragment of one or the product of its earlier exchanges, and the other a co-reactant, etchant, by-product or radical that it may meet. Such reactions run where doses overlap, and are only analogues of those on a surface. The reaction was listed by rule, so the same pair may react faster in another way, and its molecules may never have been made. Each is taken as a monomer, though some, such as BH3 and many of Al's, dimerise. Formulas show which atoms are joined, and no multiple bonds.", "method": {"program": "PySCF 2.15.1, in Gaussian basis sets with density fitting. Elements beyond Kr have scalar-relativistic core potentials, and lighter ones no relativity.", "search": "The learned potential OrbMol-v2 searched each molecule's shapes, conformers and spins. It sought the path from random guesses with the bonds half made, and by drawing the free molecules together, and followed each saddle down on both sides. Isomers of one complex are taken to interconvert freely.", "structures": "The lowest few forms of each molecule and the lowest path's saddles were relaxed in ωB97X-D3(BJ), in def2-TZVP with def2-SVP on C and H. So were that path's intermediates, and the reactants' complex and the deepest one where the potential binds them by over 34 kJ/mol, in one whole spin. That functional also gave the harmonic vibrations (by finite differences), the dipoles, the Mayer bond orders and the Hirshfeld charges, whose free atoms are spherical, spin-restricted Hartree–Fock ones.", "energies": "Single points on those structures in def2-TZVPD, with no counterpoise correction. ωB97M-V is the main method, and each molecule has the spin that is lowest in it. Open shells are unrestricted, and so is a singlet saddle, pair's complex or molecule with a partly filled d shell, where ωB97X-D3(BJ) finds that lower. Those states were tested for stability only in that functional, from which the others start. The d⁰ molecules of Cr, Ru and Os were tested too, unless a doubt says otherwise, but are taken as open shells only where all four functionals prefer that by 8 kJ/mol or more, since exact exchange favours it. Other singlet molecules are restricted and untested. r²SCAN has no exact exchange, and usually puts barriers too low. Spin–orbit coupling is left out, but for the levels of free O, OH and halogen atoms, which are from separate first-order PBE0 runs in our DFT code.", "thermal_terms": "Ideal gases at 1 bar, of rigid rotors with unscaled harmonic vibrations, each in one conformer. The entropy of modes under about 100 cm⁻¹ is damped by Grimme's formula. All the methods share these terms.", "rates": "Transition-state theory from the free reactants over each saddle, with Eckart's tunnelling. That is in series with their meeting, as hard spheres 5 Å across, and with the products' parting, by detailed balance with such a meeting (or for a single product, with its falling apart at kT/h). They're forward rates, in the limit of high pressure, with any complex in a steady state. An error of 10 kJ/mol changes one eightfold at 300 °C. The shared entropies' error can be tenfold too, and isn't in the spread."}, "known_errors": ["Against measurements on small molecules, ωB97M-V missed three of our five marks. Its reaction enthalpies are off by 7 kJ/mol on average (8%) in 27 cases with no transition metal, which passed, and by 20 (24%) in 14 with one, which missed. Its 16 rates of abstraction are off threefold on average, which passed. Its 12 other rates are off twentyfold, and their changes between like cases by 106%, which missed. The worst are its only two of transition metals: Ti(NMe2)4 with NH3 is ten million times too slow, for no known reason, and Fe(CO)4 with H2, which changes spin, 20,000 times too fast. Its 20 activation energies are off by 7 kJ/mol (42%), which missed. In that order CCSD(T), which lacks that Ti case, is off by 6%, 16%, elevenfold, eightfold and 21%. Four more cases have no calculated rate. Nearly all the rates are of silanes and germanes, and none is of Mo, W, Ru, Rh or Ir, nor of an exchange between centres, a silylation, an addition to an oxo or a transfer of O.", "In 47 random cases with a rate, most of them small, a separate search from other random starts gave one over ten times higher in 1 (2%), by 300,000 times, and over ten times lower in 2.", "DFT refines only the potential's lowest saddle for a stage, unless that fails. "], "molecules": {"Ir(CH2CHCH2)(CO)3": {"spin": "singlet", "charges_e": ["Ir +0.07"], "dipole_D": 1.85, "symmetry_number": 1}, "N2H4": {"spin": "singlet", "reacting_bonds": ["N–N 1.42 Å, order 1.08"], "charges_e": ["N -0.23"], "dipole_D": 2.04, "symmetry_number": 2}, "Ir(CH2CHCH2)(NH2)2(CO)3": {"spin": "singlet", "reacting_bonds": ["Ir–N 2.07 Å, order 0.81", "Ir–N 2.06 Å, order 0.90"], "charges_e": ["Ir +0.25"], "dipole_D": 3.05, "symmetry_number": 1}}, "the_parted_bond_in_the_product": "N–N 2.78 Å, order 0.00", "reaction_enthalpy_at_298_K_kJ_mol": {"ωB97M-V": -23.6, "PW6B95-D3(BJ)": -15.6, "PBE0-D3(BJ)": -12.9, "r²SCAN-D4": -37.3, "range": "24.4 kJ/mol, 109% of their mean size", "signs": "agree"}, "of_which_zero_point_kJ_mol": -1.0, "reaction_entropy_at_298_K_J_mol_K": -155.6, "ωB97M-V_reaction_free_energy_at_1_bar_kJ_mol": {"100 °C": 34.7, "200 °C": 50.1, "300 °C": 65.1, "400 °C": 79.9}, "paths": [{"whole_spin": "singlet", "tries": 364, "path": "The lowest found. A lower one may exist.", "stages": [{"saddle_between": "the reactants' complex and the product, by descents in DFT", "imaginary_mode_cm-1": "679i", "enthalpy_over_the_free_reactants_at_298_K_kJ_mol": {"ωB97M-V": 246.2, "PW6B95-D3(BJ)": 234.9, "PBE0-D3(BJ)": 252.6, "r²SCAN-D4": 221.1, "range": "31.5 kJ/mol, 13% of their mean size", "signs": "agree"}, "of_which_zero_point_kJ_mol": -12.4, "entropy_at_298_K_J_mol_K": -119.7, "parting": ["N–N 2.03 Å, order 0.51"], "forming": ["Ir–N 2.00 Å, order 0.77", "Ir–N 2.43 Å, order 0.53"], "charge_on_the_first_reactants_atoms_e": -0.09, "spin_on_them": -0.23, "structure_Å": "Ir 0.00 0.00 0.00; C 3.77 0.41 1.24; H 4.31 0.69 2.15; H 4.13 -0.48 0.70; C 2.76 1.15 0.76; H 2.46 2.04 1.33; C 1.94 0.85 -0.44; H 1.78 1.78 -1.01; H 2.47 0.15 -1.11; C -0.31 3.23 0.92; O -1.42 3.37 1.06; C -1.75 -0.67 0.39; O -2.81 -1.04 0.61; C -0.44 0.50 -1.75; O -0.67 0.82 -2.82; N 0.65 -0.44 1.84; H 0.19 -1.07 2.48; H 1.62 -0.27 2.11; N 1.17 -2.02 0.68; H 0.74 -2.29 -0.21; H 2.10 -1.68 0.43"}]}], "rates": {"°C": [100, 200, 300, 400], "log10_rate_constant_cm3_per_molecule_and_s": {"ωB97M-V": [-47.2, -39.9, -35.1, -31.7], "PW6B95-D3(BJ)": [-45.6, -38.6, -34.0, -30.8], "PBE0-D3(BJ)": [-48.0, -40.6, -35.7, -32.2], "r²SCAN-D4": [-43.6, -37.1, -32.8, -29.7], "range": [4.4, 3.5, 2.9, 2.5]}, "ωB97M-V_log10_chance_per_collision": [-37.8, -30.5, -25.8, -22.4], "ωB97M-V_limited_at_300_°C_by": "a saddle", "ωB97M-V_tunnelling_factor_at_the_highest_saddle": [1.4, 1.2, 1.1, 1.1]}, "doubts": ["A single product has to lose its energy in collisions, so at a reactor's low pressure the rate can be far lower, or the product may fall apart in another way."], "run_times": ["search over shapes, conformers and spins, with the learned potential OrbMol-v2, 3 runs (6 to 21 atoms): 16 to 272 s each on 4 vCPUs (AMD EPYC).", "ωB97X-D3(BJ) relaxations and vibrations, and single points in four functionals, in PySCF (15 atoms): 1,408 s on 8 vCPUs (AMD EPYC).", "ωB97X-D3(BJ) relaxations and vibrations, and single points in four functionals, in PySCF (6 atoms): 35 s on 4 vCPUs (AMD EPYC).", "ωB97X-D3(BJ) relaxations and vibrations, and single points in four functionals, in PySCF (21 atoms): 5,542 s on 16 vCPUs (AMD EPYC).", "search for a reaction's path, with the learned potential OrbMol-v2, 3 runs (21 atoms): 1,034 to 2,515 s each on 16 vCPUs (AMD EPYC).", "ωB97X-D3(BJ) saddle search and vibrations, and single points in four functionals, in PySCF (21 atoms): 9,955 s on 16 vCPUs (AMD EPYC)."]}